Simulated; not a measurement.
{"series": "Adsorption of the methylchlorosilanes on hydroxylated monoclinic HfO₂(001), with 7.6 bridging OH per nm², beyond DFT", "what_changes": "the number of Cl", "about": "These values are gathered from the members' own records, and the series may have further members that aren't given here. A pair of members is compared in the methods that have both. The methods disagree on it if two put it in opposite orders, each by more than any stated margin, and it's otherwise too close to tell if one is within that margin. Signs are counted likewise. A percentage is null where the mean size is within the margin. Agreement between methods doesn't show that they're right.", "quantities": [{"quantity": "adsorption energy, in eV", "methods_and_checks": ["Plane-wave PAW DFT, with one adsorbate in a periodic slab's cell. A learned potential proposed the poses, r²SCAN+rVV10 relaxed the best, and the other functionals took its lowest structure, which they relaxed again on metals and left as it was elsewhere, so another form may be lower in them. Each value is for the lowest structure found in which the adsorbate stays whole, counted from the clean slab and the free adsorbate, and is negative for binding. A member that reacted in every start, or in effect in its lowest structure, is missing. Reactions weren't searched for and no barrier was calculated, so a member with no remark on a lower product may be only metastable too. Members can also differ in their cell, as each one's coverage shows, and unlike surfaces in their slab's thickness and in how fully they're ended. The methods beyond DFT are single points on r²SCAN+rVV10's structures. The RPA takes the whole slab and PBEsol's orbitals, and rSE adds renormalised single excitations. A CCSD(T)-corrected value is RPA+rSE's on the slab, or failing that r²SCAN+rVV10's, plus CCSD(T)'s difference from it on a capped cluster."], "members": [{"member": "SiMe3Cl", "note": "0.9 per nm²; Cl partly bonded to the surface's Hf at 3.17 Å, hydrogen-bonded; the search also met a lower product of a reaction, at -1.40 eV in r²SCAN+rVV10; in r²SCAN+rVV10 its class is unchecked against measurements; in RPA+rSE its class is unchecked against measurements", "RPA+rSE": -0.63, "RPA": -0.47, "r²SCAN+rVV10": -0.66, "rev-vdW-DF2": -0.54, "RPBE-D3": -0.57, "HSE06-D3": -0.75, "ωB97M-V": -0.71}, {"member": "SiCl4", "note": "0.9 per nm²; Si bonded to the surface's O at 1.64 Å, hydrogen-bonded; in r²SCAN+rVV10 its class is unchecked against measurements; in RPA+rSE its class is unchecked against measurements", "RPA+rSE": -1.68, "RPA": -1.38, "r²SCAN+rVV10": -1.7, "rev-vdW-DF2": -1.37, "RPBE-D3": -1.08, "HSE06-D3": -1.89, "ωB97M-V": -1.84}], "agreement": {"margin": 0.05, "all methods": {"on_each_member's_sign": {"agree": 2, "disagree": 0}, "on_each_pair's_order": {"agree": 1, "disagree": 0}}, "RPA against RPA+rSE": {"on_each_member's_sign": {"agree": 2, "disagree": 0}, "on_each_pair's_order": {"agree": 1, "disagree": 0}, "mean_difference": 0.23, "mean_absolute_difference_as_percent_of_the_mean_size": 19.9, "mean_absolute_difference_in_changes_between_members_as_percent_of_their_mean_size": 13.3}, "r²SCAN+rVV10 against RPA+rSE": {"on_each_member's_sign": {"agree": 2, "disagree": 0}, "on_each_pair's_order": {"agree": 1, "disagree": 0}, "mean_difference": -0.025, "mean_absolute_difference_as_percent_of_the_mean_size": 2.2, "mean_absolute_difference_in_changes_between_members_as_percent_of_their_mean_size": 1.0}, "rev-vdW-DF2 against RPA+rSE": {"on_each_member's_sign": {"agree": 2, "disagree": 0}, "on_each_pair's_order": {"agree": 1, "disagree": 0}, "mean_difference": 0.2, "mean_absolute_difference_as_percent_of_the_mean_size": 17.3, "mean_absolute_difference_in_changes_between_members_as_percent_of_their_mean_size": 21.0}, "RPBE-D3 against RPA+rSE": {"on_each_member's_sign": {"agree": 2, "disagree": 0}, "on_each_pair's_order": {"agree": 1, "disagree": 0}, "mean_difference": 0.33, "mean_absolute_difference_as_percent_of_the_mean_size": 28.6, "mean_absolute_difference_in_changes_between_members_as_percent_of_their_mean_size": 51.4}, "HSE06-D3 against RPA+rSE": {"on_each_member's_sign": {"agree": 2, "disagree": 0}, "on_each_pair's_order": {"agree": 1, "disagree": 0}, "mean_difference": -0.165, "mean_absolute_difference_as_percent_of_the_mean_size": 14.3, "mean_absolute_difference_in_changes_between_members_as_percent_of_their_mean_size": 8.6}, "ωB97M-V against RPA+rSE": {"on_each_member's_sign": {"agree": 2, "disagree": 0}, "on_each_pair's_order": {"agree": 1, "disagree": 0}, "mean_difference": -0.12, "mean_absolute_difference_as_percent_of_the_mean_size": 10.4, "mean_absolute_difference_in_changes_between_members_as_percent_of_their_mean_size": 7.6}}}]}